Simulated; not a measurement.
{"formula": "Ca2LaNi6Zn9", "space_group": "P6/mmm", "property": "Bader charges", "method": {"name": "r²SCAN, with Bader's analysis of the density", "program": "our DFT code", "known_error": "In our tests on over 100 crystals, our DFT code's and VASP's mean charges of an element differed by 0.01 e in the median, and by about 0.3 e at most, in perchlorates, where our DFT code's match a calculation with all the electrons."}, "notes": ["A Bader charge is not an oxidation state: in a salt it's usually smaller, and in an alloy it also counts how the atoms share the space.", "Our own script averages the atoms' charges, and gives any maximum of the density on a bond between two like atoms of a non-metal or metalloid to those atoms.", "Electrons between the atoms, as in an electride, count as an atom's unless the density has a maximum there."], "values": {"mean_charges_e": {"Ca": 1.39, "La": 1.28, "Ni": -0.52, "Zn": -0.11}, "mean_basin_volumes_Å3": {"Ca": 13.4, "La": 20.6, "Ni": 15.2, "Zn": 15.7}}, "structure": {"cell": {"a": 8.858, "c": 4.122}, "sites": [["Ca", "2c", "1/3", "2/3", 0], ["La", "1b", 0, 0, 0.5], ["Ni", "6m", 0.1803, 0.3606, 0.5], ["Zn", "3g", 0.5, 0, 0.5], ["Zn", "6j", 0.2981, 0, 0]], "relaxed_in": "r²SCAN", "starting_structure": "a guess, made by putting other elements into another crystal's structure, and relaxing or resizing it with learned potentials"}, "ground_state": {"method": "r²SCAN", "program": "our DFT code", "energy_above_hull_meV_per_atom": 0, "magnetic_order": "none"}, "run_times": {"this_property": ["Our DFT code, r²SCAN single point with Bader charges (18 atoms, 432 k-points): 23 s on 16 vCPUs (AMD EPYC)."]}}